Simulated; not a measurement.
{"formula": "V12Pt3As", "space_group": "Pmmm", "property": "altermagnetism and spin splitting", "method": {"name": "r²SCAN", "program": "dft", "known_error": "Its classing of a given order agreed with a second analysis for all 137 antiferromagnets in our tests, so it is as sure as the calculated order and structure."}, "notes": ["In the calculated order, spins are opposed in all of the V3–V3 pairs at 2.32 Å and in all of the V3–V4 pairs at 2.38 Å. An element's sites are numbered as they come in the structure. The real crystal's pattern can be another.", "The values leave out spin–orbit coupling."], "caution": "The crystal's structure or ground state is in some doubt; see the notes after the results.", "values": {"is_altermagnet": false, "largest_spin_moment_within_a_sphere_μB": 0.45}, "structure": {"cell": {"a": 4.767, "b": 4.774, "c": 9.531}, "sites": [["V", "2i", 0.2511, 0, 0], ["V", "2j", 0.2508, 0, 0.5], ["V", "2r", 0, 0.5, 0.1219], ["V", "2r", 0, 0.5, 0.3721], ["V", "4v", 0.5, 0.249, 0.2554], ["Pt", "1f", 0.5, 0.5, 0], ["Pt", "2q", 0, 0, 0.2472], ["As", "1h", 0.5, 0.5, 0.5]], "relaxed_in": "r²SCAN", "starting_structure": "a guess, made by putting other elements into another crystal's structure, and relaxing or resizing it with learned potentials"}, "ground_state": {"method": "r²SCAN", "program": "dft", "energy_above_hull_meV_per_atom": 18, "magnetic_order": "antiferromagnetic", "kind_of_order_is_decided_in_this_method": false}, "notes_on_the_results": {"notes": ["It isn't an altermagnet, since an inversion takes one spin's atoms to the other's, which makes the two spins' bands the same at every k-point. None of the orders that were searched is one.", "The remaining notes are on the crystal's structure and ground state.", "The magnetic order is undecided, since the lowest states are too close to rank with confidence. DFT often gives a metal weak moments that the real one lacks, so this one's may not be real.", "The moments vanish in a run with spin–orbit coupling, so the magnetic order that is given may exist only without it."]}}